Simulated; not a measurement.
{"formula": "GeAsTe3", "space_group": "P-31m", "property": "orbital make-up of the electronic states", "method": {"name": "r²SCAN+rVV10, with Löwdin's projections of the states", "program": "our DFT code", "known_error": "In our tests on 61 crystals, our DFT code and VASP agreed within 0.05 eV on a centre and 1 point on a share nine times in ten, but another choice of orbitals often changes a share by 10 to 60% of itself, and typically moves a centre by 0.1 eV, or by 0.3 for an early metal's d and 0.7 for a metal's p."}, "notes": ["Our DFT code projects the states on free atoms' orbitals, made orthogonal by Löwdin's method, and our own script averages over energy, so counts and shares are approximate.", "A shell's centre is the mean energy of the middle 80% of its filled states, over all its element's atoms, and its marks are the means around their 10% and 90% points. Its count includes its share of the bonds, so a formally empty shell has one too.", "Energies are from the valence-band top, and states are counted down to −17 eV. A shell may have gaps between its marks, so its centre is a mean and needn't be a level. Weight in a distant band can pull a mark far out, and the centre too.", "The shares of the highest filled and the lowest empty state are means over any states that are degenerate with them. Those within 0.3 eV can differ, since a flatter band nearby can outweigh that state.", "The rest of the states lies in shells that aren't named, such as most elements' outer s, or in no orbital, as between the atoms.", "These states are calculated without spin–orbit coupling, which would split Te 5p."], "caution": "The crystal's structure or ground state is in some doubt; see the notes after the results.", "values": {"filled_shells": {"Ge 4s": {"electrons_per_atom": 1.4, "centre_eV": -9.77, "lower_mark_eV": -13.1, "upper_mark_eV": -5.9}, "Ge 4p": {"electrons_per_atom": 2.6, "centre_eV": -4.92, "lower_mark_eV": null, "upper_mark_eV": -2.1}, "As 4s": {"electrons_per_atom": 2.0, "centre_eV": -10.72, "lower_mark_eV": -13.5, "upper_mark_eV": -3.0}, "As 4p": {"electrons_per_atom": 2.9, "centre_eV": -4.12, "lower_mark_eV": -9.0, "upper_mark_eV": -2.4}, "Te 5s": {"electrons_per_atom": 1.9, "centre_eV": -11.2, "lower_mark_eV": -13.1, "upper_mark_eV": -6.4}, "Te 5p": {"electrons_per_atom": 4.1, "centre_eV": -2.77, "lower_mark_eV": -6.1, "upper_mark_eV": -0.9}}, "shares_within_0.3_eV_of_the_valence_band_top_percent": {"Te 5p": 81, "As 4s": 8, "Ge 4p": 3, "Ge 4s": 2, "As 4p": 2, "Te 5s": 1, "the rest": 2}, "shares_within_0.3_eV_of_the_conduction_band_bottom_percent": {"Te 5p": 52, "Ge 4s": 18, "As 4p": 14, "Te 5s": 7, "Ge 4p": 4, "the rest": 4}, "shares_of_the_highest_filled_state_percent": {"Te 5p": 83, "As 4s": 8, "Ge 4s": 4, "Ge 4p": 1, "the rest": 3}, "shares_of_the_lowest_empty_state_percent": {"As 4p": 35, "Te 5p": 27, "Te 5s": 19, "Ge 4s": 10, "Ge 4p": 7, "the rest": 2}}, "structure": {"cell": {"a": 7.033, "c": 7.112}, "sites": [["Ge", "2e", 0, 0, 0.1668], ["As", "2c", "1/3", "2/3", 0], ["Te", "6k", 0.355, 0, 0.2624]], "relaxed_in": "r²SCAN+rVV10", "starting_structure": "a guess, made by putting other elements into another crystal's structure, and relaxing or resizing it with learned potentials"}, "ground_state": {"method": "r²SCAN+rVV10", "program": "our DFT code", "energy_above_hull_meV_per_atom": 15, "magnetic_order": "none"}, "notes_on_the_results": {"notes": ["Part of Ge 4p lies far down, among the s bands, which pull its lower mark down to −11.6 eV, so that isn't given as a value.", "The remaining notes are on the crystal's structure and ground state.", "In r²SCAN+rVV10, a gap as narrow as this crystal's is often half the real one, or less."]}, "run_times": {"this_property": ["Our DFT code, r²SCAN+rVV10 single point with density of states (10 atoms, 100 k-points, 648-point k-mesh for the density of states): 13 s on 16 vCPUs (AMD EPYC)."]}}